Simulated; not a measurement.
{"property": "binding of a point defect to a dislocation", "host": "Ta", "host_structure": "bcc", "dislocation": "1/2⟨111⟩ screw dislocation", "burgers_vector": "1/2⟨111⟩, 2.84 Å long", "line": "⟨111⟩", "defect": "interstitial F", "series": ["Interstitials at the 1/2⟨111⟩ screw dislocation in Ta, by defect", "Interstitial F at the dislocations of Ta, by dislocation", "Interstitial F at the 1/2⟨111⟩ screw dislocation in bcc elements, by host"], "definition": "The defect's energy in the perfect crystal less that at its best place found at the core, each over the same cell without it, so that a positive value means attraction. The defect is defined by the atoms added and removed, and may take any shape.", "cell": "A periodic cell of 405 atoms, 8.5 Å long along the line, has two straight dislocations of opposite sign. Each lies 20 Å from the nearest other, and the cell was strained to cancel its mean normal stresses across the line, which leaves shear stresses of up to 0.2 GPa. One dislocation takes the defect.", "method": "Plane-wave PAW DFT in our DFT code, at 0 K, with no vibrations or spin–orbit coupling. Every run has a cutoff of 330 eV (the middle of its fade, and below the program's default for many elements), with our DFT code's larger frozen core for Ta, and Gaussian smearing of 0.25 eV. PBEsol relaxed the structures, at its own lattice. The values in r²SCAN and RPBE are single points on those, scaled to each one's own volume. Each supercell's energy follows our DFT code's search for lower electronic states, magnetic ones included. The reference is a perfect supercell of 216 atoms with the same length along the line. Forces are under 0.02 eV/Å, with the atoms over 11 Å across the line from the defect held, on a 1×1×2 k-mesh that is shifted by a quarter step. Half-shifted meshes of 2×2×7 and 3×3×7 in the two cells, run from the same moments with no new search, change PBEsol's binding by -0.05 eV, which is added to each method's value. They also decide between places within 0.08 eV.", "search": "At the core the learned potential PET-MAD made 79 relaxations, from unlike hollows and other places and from random leaps. DFT relaxed 4 structures: the lowest of those. The perfect crystal was searched likewise, with 1 in DFT.", "known_errors": "This kind of calculation narrowly missed its check against measurements. r²SCAN gave 9 of 13 bindings within a factor of 1.5 (median error 18%), while H in Al, N in Fe, O in Ta and Ag in Al were 36 to 70% too weak. Differences between like cases had 13 of 16 signs right, but a median error of 53%, where 50% was allowed. That covers only the hosts Al, Fe, Ni, Cu, Ag, Ta and W. In a test with embedded-atom potentials, this cell bound a vacancy 1% more strongly in W and 7% more strongly in Fe than a cell over twice as wide. In 5 DFT repeats, a line at least half as long again changed the binding by 0.015 eV (3%) on average. In 11 random cases, a search twice as wide and from another seed changed none by over 0.03 eV (3%). On nine bindings in Al, Cu, Mo and W, eight of them in smaller cells, r²SCAN in VASP differed by 0.012 eV (2%) on average, and by at most 0.035 eV (9%). On 27 in Al, Nb and Ta it differed by 0.029 eV (4%) on average, and most for Fe, whose moments differed too: by 0.12 eV (14%) in Ta, and by 0.23 eV in Nb, where our DFT code found no binding. In 58 tests of r²SCAN, PBEsol and RPBE on small cells, these settings gave forces within 0.5% of those at 600 eV with the default cores.", "binding_energy_eV": {"PBEsol": 0.25, "r²SCAN": 0.13, "RPBE": 0.18}, "agreement": "All find attraction. They span 0.12 eV, or 64% of their mean size.", "by_place": {"about": "PBEsol's binding at each unlike place that it relaxed, on the relaxations' mesh, plus the finer meshes' change of the best place's binding. So the other rows can be 0.1 eV off.", "columns": ["x from the core's middle (Å)", "y", "the clean site's volume (% over the crystal's)", "nearest atoms", "binding (eV)"], "rows": [[2.1, 0.1, 1.6, "5 Ta at 2.13–2.23 Å", 0.25], [-0.2, 3.9, 1.2, "6 Ta at 2.12–2.56 Å", 0.22]]}, "structures_in_PBEsol": {"about": "Of the main states. Atoms are given in Å from the guest, with z along the line, and at the core y normal to {110}. The crystal's nearest neighbours are 2.84 Å apart. An interstitial's clean site is the six nearest atoms of the clean cell. A Löwdin charge depends on its basis, and suits only a comparison of the two places.", "clean_core": {"atoms_unlike_the_crystal's_by_common_neighbour_analysis_in_2.84_ang_of_line": {"other": 3}}, "at_the_core": {"ang_from_the_core's_middle": 2.1, "clean_site's_Voronoi_volume_percent_over_the_crystal's": 1.6, "nearest_atoms": "5 Ta at 2.13–2.23 Å", "host_atoms_that_moved_over_0.3_bonds": 0, "Lowdin_charge_e": -0.28, "moment_added_to_the_cell_muB": 0.0, "atoms": ["F 0.00 0.00 0.00", "Ta -1.08 -1.19 -1.40", "Ta 1.85 -1.09 -0.03", "Ta 0.47 1.50 1.46", "Ta 0.48 1.40 -1.61", "Ta -0.98 -1.10 1.67", "Ta -2.40 1.39 0.91", "Ta -2.33 1.34 -1.99", "Ta 0.39 -3.40 0.55", "Ta 3.13 1.32 -0.71", "Ta 1.75 -1.02 2.83", "Ta 1.73 -1.03 -2.88", "Ta -0.95 3.63 -0.29", "Ta -3.63 -1.01 -0.14", "Ta 3.13 1.32 2.13", "Ta 1.77 3.68 0.44", "Ta 0.39 -3.41 -2.30", "Ta -2.32 -3.45 -0.64"]}, "in_the_perfect_crystal": {"nearest_atoms": "6 Ta at 2.05–2.40 Å", "host_atoms_that_moved_over_0.3_bonds": 0, "Lowdin_charge_e": -0.28, "moment_added_to_the_cell_muB": 0.0, "atoms": ["F 0.00 0.00 0.00", "Ta 0.83 1.45 1.19", "Ta -0.84 -1.45 -1.19", "Ta 0.69 1.20 -1.92", "Ta -0.70 -1.20 1.92", "Ta 2.07 -1.19 0.00", "Ta -2.08 1.20 0.00", "Ta 2.00 -1.17 -2.84", "Ta 2.02 -1.15 2.85", "Ta -2.02 1.15 -2.84", "Ta 0.66 -3.50 0.92", "Ta -2.01 1.17 2.85", "Ta 3.36 1.17 -0.92", "Ta -0.67 3.50 -0.92", "Ta -3.37 -1.17 0.93", "Ta -0.69 -1.19 -3.86", "Ta 0.68 1.19 3.86", "Ta 2.05 3.56 0.01", "Ta -2.06 -3.55 -0.01", "Ta 0.68 -3.56 -1.94", "Ta 3.42 1.18 1.94", "Ta -0.69 3.56 1.94", "Ta -3.43 -1.18 -1.94"]}}, "run_times": ["PBEsol relaxation of the host alone in the dipole's cell, with a search for lower electronic states, in our DFT code (405 atoms): 93 s on one H100.", "a search of a defect's sites and shapes, with the learned potential PET-MAD, 2 runs (216 to 405 atoms): 234 to 444 s each on 16 vCPUs (AMD EPYC).", "PBEsol relaxation of the defect in the dipole's cell, with a search for lower electronic states, in our DFT code, 4 runs (406 atoms): 84 to 123 s each on one H100.", "PBEsol single point of the host alone in the dipole's cell, on a finer mesh, in our DFT code (405 atoms): 29 s on one H200.", "PBEsol single point of the defect in the dipole's cell, on a finer mesh, in our DFT code, 2 runs (406 atoms): 31 to 35 s each on one H100.", "r²SCAN single point of the defect in the dipole's cell, with a search for lower electronic states, in our DFT code (406 atoms): 120 s on one H100.", "r²SCAN single point of the host alone in the dipole's cell, with a search for lower electronic states, in our DFT code (405 atoms): 117 s on one H200.", "RPBE single point of the defect in the dipole's cell, with a search for lower electronic states, in our DFT code (406 atoms): 66 s on one H100.", "RPBE single point of the host alone in the dipole's cell, with a search for lower electronic states, in our DFT code (405 atoms): 63 s on one H200.", "PBEsol relaxation of the host alone in the perfect supercell, with a search for lower electronic states, in our DFT code (216 atoms): 680 s on 16 vCPUs (AMD EPYC).", "PBEsol relaxation of the defect in the perfect supercell, with a search for lower electronic states, in our DFT code (217 atoms): 28 s on one H100.", "PBEsol single point of the host alone in the perfect supercell, on a finer mesh, in our DFT code (216 atoms): 20 s on one H200.", "PBEsol single point of the defect in the perfect supercell, on a finer mesh, in our DFT code (217 atoms): 25 s on one H100.", "r²SCAN single point of the defect in the perfect supercell, with a search for lower electronic states, in our DFT code (217 atoms): 41 s on one H100.", "r²SCAN single point of the host alone in the perfect supercell, with a search for lower electronic states, in our DFT code (216 atoms): 1,587 s on 16 vCPUs (AMD EPYC).", "RPBE single point of the defect in the perfect supercell, with a search for lower electronic states, in our DFT code (217 atoms): 25 s on one H100.", "RPBE single point of the host alone in the perfect supercell, with a search for lower electronic states, in our DFT code (216 atoms): 688 s on 16 vCPUs (AMD EPYC)."]}